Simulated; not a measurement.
{"property": "how strain changes a point defect's energies", "host": "wurtzite ZnO", "formula": "ZnO", "defect": "S on a site of O", "symbol": "S_O", "method": "Plane-wave PAW DFT, in a supercell of 140 sites with one k-point away from Γ, Gaussian smearing of 0.01 eV and no symmetry, at 0 K and without vibrations, dispersion or spin–orbit coupling. Each charge starts from its own lowest site, structure and spin, which a search of many sites, rebonded shapes and random moves had found in r²SCAN and HSE06, without strain and with an older build. HSE06 relaxed the atoms to 0.005 eV/Å without strain, and to 0.01 at each strain of the series. DD-r²SCAN and r²SCAN each moved the atoms again, without strain. Each method has its own lattice and elastic constants, and its cutoff's middle is 510 eV in HSE06, 570 eV in DD-r²SCAN and 570 eV in r²SCAN. DD-r²SCAN is a dielectric-dependent global hybrid on r²SCAN, whose 23.1% of exact exchange is the inverse of r²SCAN's optical permittivity. Each relaxed cell was searched for lower electronic states. A strained one starts from the unstrained structure and magnetic order, so another form may come lower under strain. Dipoles come from the stress less the perfect supercell's, averaged over the defect's own symmetry.", "known_error": "Against measurements, and as a share of their mean size, HSE06 missed the volumes of 12 dopants in Si, Ge, GaAs and diamond by 20% on average, the pressure shifts of 16 levels in Si, Ge, GaAs and InP by 19%, and the traceless dipoles of 6 defects in Si and diamond by 26%, with every clear sign right. Most of those levels' shifts are largely the band's own. No other host was checked, and so no oxide or nitride.", "definitions": "Strain and stress are positive in tension. The conventional cell's a lies along x and its b in the plane of x and y, and tensors are listed as xx, yy, zz, yz, xz and xy. The elastic dipole is minus the formation energy's slope in the strain, with the atoms' chemical potentials fixed. The relaxation volume is that energy's slope in the pressure, where 1 Å³ is 6.24 meV/GPa. It's the crystal's change of volume at a fixed number of sites. An atom's listed neighbours are only its nearest, and may leave out bonds that are over about a tenth longer. Under biaxial strain the crystal is a film on the named plane with a free face, and under uniaxial stress a bar along the named direction with free sides, both by linear elasticity. The values hold only for the printed form and its copies under the host's symmetry. Any form on an unlike site or along an unlike bond (basal instead of along c, or the reverse) wasn't strained, though it can lie close in energy and have slopes of the other sign.", "notes": ["By the search it can also take the charge +2, at which it wasn't strained."], "host_crystal": {"space_group": "P6_3mc", "a_b_c_Å": {"HSE06": [3.249, 3.249, 5.221], "DD-r²SCAN": [3.226, 3.226, 5.176], "r²SCAN": [3.236, 3.236, 5.211]}, "volume_per_atom_Å3": {"HSE06": 11.94, "DD-r²SCAN": 11.66, "r²SCAN": 11.81}, "bulk_modulus_GPa": {"HSE06": 145, "DD-r²SCAN": 158, "r²SCAN": 150}, "elastic_constants_in_HSE06_GPa": {"C11": 213, "C12": 121, "C13": 105, "C33": 219, "C44": 43, "C66": 46}, "band_gap_eV": {"HSE06": 2.52, "DD-r²SCAN": 3.41, "r²SCAN": 1.26}, "gap_under_pressure_meV_per_GPa": {"HSE06": 16.1, "DD-r²SCAN": 15.4, "r²SCAN": 10.3}}, "states": [{"charge": 0, "net_spin_μB": 0, "structure_in_HSE06": {"point_group_within_0.1_Å": "3m", "in_words": "One S has 4 Zn at 2.25 to 2.26 Å, and lies on a site of O, which in the perfect crystal has 4 neighbours at a mean 1.98 Å.", "nearest_atoms_Å": ["S 0.00 0.00 0.00", "Zn 1.84 -1.07 0.73", "Zn -1.83 -1.07 0.73", "Zn 0.00 2.12 0.74", "Zn 0.00 0.00 -2.26"]}, "Bader_charges_and_volumes_in_HSE06": "S -1.01 e and 22.6 Å³; the perfect host's O -1.31 e and 13.4 Å³; the perfect host's Zn +1.31 e and 10.4 Å³", "elastic_dipole_eV": {"HSE06": [11.0, 11.0, 11.4, 0.0, 0.0, 0.0], "DD-r²SCAN": [11.7, 11.7, 12.1, 0.0, 0.0, 0.0], "r²SCAN": [10.9, 10.9, 11.4, 0.0, 0.0, 0.0]}, "relaxation_volume_Å3": {"HSE06": 12.3, "DD-r²SCAN": 12.0, "r²SCAN": 11.8}, "slopes_of_the_formation_energy": {"meV_per_%_of_biaxial_strain": {"(0 0 1)": {"HSE06": -111, "DD-r²SCAN": -110, "r²SCAN": -103}}, "meV_per_%_of_strain_under_uniaxial_stress": {"[1 0 0]": {"HSE06": -31, "DD-r²SCAN": -30, "r²SCAN": -27}}}}], "agreement_of_the_methods": "Each of the defect's volumes and slopes has 3 methods. Of the 3 that aren't close to zero, they agree on every sign, and their range is a median 7% of the largest size.", "series_in_HSE06": {"hydrostatic_pressure": {"volume_change_%": [-1.5, 0.0, 1.5], "pressure_GPa": [2.25, 0.0, -2.1], "band_gap_eV": [2.559, 2.524, 2.489], "charge_0": {"change_in_formation_energy_meV": [169, 0, -164], "mean_distance_from_S_to_its_4_nearest_Zn_Å": [2.242, 2.251, 2.261]}}, "biaxial_strain_on_(0 0 1)": {"strain_%": [-2.0, -1.0, 0.0, 1.0, 2.0], "stress_GPa": [-4.88, -2.39, 0.0, 2.27, 4.43], "volume_change_per_unit_strain": 1.04, "band_gap_eV": [2.508, 2.519, 2.524, 2.523, 2.516], "charge_0": {"change_in_formation_energy_meV": [220, 111, 0, -112, -224], "mean_distance_from_S_to_its_4_nearest_Zn_Å": [2.239, 2.245, 2.251, 2.259, 2.268]}}, "uniaxial_stress_along_[1 0 0]": {"strain_%": [-1.0, 0.0, 1.0], "stress_GPa": [-1.33, 0.0, 1.3], "volume_change_per_unit_strain": 0.29, "band_gap_eV": [2.506, 2.524, 2.507], "charge_0": {"change_in_formation_energy_meV": [30, 0, -32], "mean_distance_from_S_to_its_4_nearest_Zn_Å": [2.25, 2.251, 2.254]}}}, "run_times": ["HSE06 relaxation and search for lower states of the perfect supercell, in the DFT code (140 atoms): 24 s on one H200.", "HSE06 relaxation and search for lower states, in the DFT code (140 atoms): 26 s on one H100.", "HSE06 relaxations and searches for lower states under strain of the perfect supercell, in the DFT code (140 atoms): 40 s on one H100.", "HSE06 relaxations and searches for lower states under strain of the perfect supercell, in the DFT code, 2 runs (140 atoms): 40 to 72 s each on one H200.", "HSE06 relaxations and searches for lower states under strain, in the DFT code (140 atoms): 224 s on one H100.", "DD-r²SCAN relaxation and search for lower states of the perfect supercell, in the DFT code (140 atoms): 31 s on one H200.", "DD-r²SCAN relaxation and search for lower states, in the DFT code (140 atoms): 36 s on one H100.", "r²SCAN relaxation and search for lower states of the perfect supercell, in the DFT code (140 atoms): 112 s on 8 vCPUs (AMD EPYC).", "r²SCAN relaxation and search for lower states, in the DFT code (140 atoms): 225 s on 8 vCPUs (Intel Xeon)."]}